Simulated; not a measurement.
{"material": "R-3c Al₆Ge₅(11-20) on R-3m YOF(0001)", "family": "junctions of semiconductors and insulators", "design": {"substrate": "YOF", "film": "Al6Ge5", "fit": 1}, "method": "One abrupt interface between two stoichiometric slabs in vacuum, at 0 K, with the film strained to the substrate. Indices are on the axes of each space group's standard setting. Each crystal was relaxed beforehand in r²SCAN+rVV10 in VASP. The learned potential PET-MAD ranked its faces and endings, and with D3 chose the arrangement, and but for magnetic metals and some other magnets set the film's thinning and inner displacements and each slab's far face, which DFT holds as they are. r²SCAN+rVV10 in our DFT code (PAW, 480 eV, dipole correction) relaxed up to 6 Å on each side of the interface, and the same atoms of each slab alone, for up to three pairs of endings. The values are those of the pair with the highest work of separation less the cost of its two cuts, which is the potential's less what the bare slabs gain in DFT. Band edges are those of the unstrained bulk crystals in HSE06, plus any spin–orbit shift from r²SCAN in VASP, lined up by the atoms' potentials in each slab's middle, and followed to the interface along any field there.", "check_against_measurements": {"summary": "The valence offsets were compared with published measurements on 103 pairs, whatever face was measured, and the conduction offsets on 40, many of them derived from measured gaps. They were 0.91 and 0.93 eV off (root mean square). Half of the valence offsets were within 0.38 eV, but 19 missed by over 1 eV, and the worst by 3.9 eV. Sorted afterwards, those with a face that is said to be made neutral by a partly filled plane, or with a warning of a field, did no better than predicting no change, and those with a gap of over 6 eV were about 1.2 eV off. The work and the dipole are unchecked. About a fifth of the library was added after this comparison: most of its magnets, ordered alloys and semimetals, every crystal of over 24 atoms, and those with Pr, Nd or a noble gas.", "properties": {"valence offset": {"bar": "missed, with a mean error in a change of 0.92 eV, against a bar of 0.35 and 1.76 for predicting no change", "least_change_taken_as_resolved": "0.95 eV"}, "conduction offset": {"bar": "missed, with a mean error in a change of 0.70 eV, against a bar of 0.35 and 1.42 for predicting no change", "least_change_taken_as_resolved": "0.95 eV"}}}, "known_limit": "Our DFT code often warns that a k-mesh, which is shifted off Γ, lacks the crystal's symmetry. For 107 bulk crystals with that warning, the HSE06 gaps were within 0.1 eV of VASP's. Its effect on the slabs is untested.", "warnings": ["Nothing tests how far the two crystals would react in time, or whether this interface could be grown. Other faces, endings or oxygen contents can give very different values."], "caution": "Some of these results are doubtful; see the notes after them.", "substrate": {"formula": "YOF", "space_group": "R-3m", "lattice_lengths_A": [3.786, 3.786, 18.832], "face": "(0001)", "cells_in_the_ending": 1, "outer_planes_before_relaxing": "F, Y at 1.0 Å, O at 1.6 Å", "on_the_relaxed_bare_face": "each element's outermost atom lies at a depth of 0.0 Å for F, 1.1 Å for Y and 1.6 Å for O", "hse06_gap_eV": 6.66, "r2scan_rvv10_gap_without_spin_orbit_coupling_eV": 5.47, "spin_orbit_coupling_included": true, "bare_ionisation_energy_eV": 7.53, "bare_electron_affinity_eV": 0.87}, "film": {"formula": "Al6Ge5", "space_group": "R-3c", "lattice_lengths_A": [11.421, 11.421, 11.629], "face": "(11-20)", "cells_in_the_ending": 1, "outer_planes_before_relaxing": "Ge₂, Al₂ at 0.5 Å, Al₂Ge₃ at 1.9 Å, Al₂ at 2.3 Å (the cut goes through a plane of Ge₄, and leaves it partly filled, with Ge₂)", "on_the_relaxed_bare_face": "each element's outermost atom lies at a depth of 0.0 Å for Ge and 0.8 Å for Al", "note": "The lattice lengths are the unstrained crystal's, and the bare levels the strained film's.", "hse06_gap_eV": 0.81, "r2scan_rvv10_gap_without_spin_orbit_coupling_eV": 0.7, "spin_orbit_coupling_included": true, "bare_ionisation_energy_eV": 4.64, "bare_electron_affinity_eV": 3.83}, "fit": "1 cell of Al₆Ge₅(11-20) on 6 of YOF(0001), with [1-10-1] along [1-210], in 74.5 Å² and 196 atoms; the film is strained by −0.5% and −2.3% in the plane and +1.2% along its normal", "values": {"valence_offset_eV": 4.48, "conduction_offset_eV": -1.37, "work_of_separation_J_per_m2": 0.48, "shortest_distance_across_A": 1.85, "interface_dipole_eV": 1.59, "alignment": "straddling (type I), with the lower conduction edge in Al₆Ge₅ and the higher valence edge in Al₆Ge₅"}, "standard_errors": {"work_of_separation_J_per_m2": 0.06, "valence_offset_eV": 0.21, "conduction_offset_eV": 0.21, "interface_dipole_eV": 0.17, "shortest_distance_across_A": 0.03}, "definitions": {"valence_offset_eV": "The film's valence edge less the substrate's.", "conduction_offset_eV": "The film's conduction edge less the substrate's.", "work_of_separation_J_per_m2": "The energy to part the interface into two relaxed slabs, with the film still strained.", "shortest_distance_across_A": "The shortest distance between an atom of the substrate and one of the film.", "interface_dipole_eV": "How far joining raises the film's levels against the substrate's, from where a common vacuum level puts them.", "standard_errors": "Rough allowances for tied endings, a field in a slab, charge in r²SCAN's bands or a semimetal's gap on the k-mesh. They aren't statistical, and leave out the method's own error."}, "search": ["the learned potential PET-MAD, with D3's dispersion, relaxed 30 placings of 2 pairs of endings, and has a work of separation of 0.72 J/m² for this one", "YOF ends, before relaxing and in one cell of its face, in F, Y at 1.0 Å, O at 1.6 Å", "Al₆Ge₅ ends, before relaxing and in one cell of its face, in Ge₂, Al₂ at 0.5 Å, Al₂Ge₃ at 1.9 Å, Al₂ at 2.3 Å (the cut goes through a plane of Ge₄, and leaves it partly filled, with Ge₂)"], "other_endings": ["in the same DFT with Al₆Ge₅ ending in Al₂Ge₂, Al₂Ge at 0.5 Å, Al₂ at 1.8 Å, Ge₄ at 2.3 Å, which ranks 0.07 J/m² behind: valence offset +4.90 eV, conduction offset −0.95 eV, dipole +1.94 eV and work of separation 0.60 J/m², with a bare ionisation energy of 4.56 eV for Al₆Ge₅ and Al–F nearest across (its joined cell's furthest atom, of Al, moved 1.51 Å; less sure, for next to no gap in the joined cell, states deep in a bare slab's gap, a rearranged joined cell and a rearranged bare slab)", "another pair of endings ties with the first, in this ranking or in the potential's alone, so its values could have come first"], "bonding": "shortest distance across 1.85 Å (Al–F, the film's atom first); contacts within 1.17 times their covalent radii and 0.7 Å of both atoms' shortest: Al–F 2.7 per nm² at 1.85–1.88 Å, Ge–Y 1.3 per nm² at 3.00 Å", "structure": {"cell_A": [[-7.572, 0.0, 0.0], [1.893, -9.836, 0.0], [0.0, 0.0, 56.0]], "symbols": "F Y O O Y F F Y O O Y F F Y O O Y F F Y O O Y F F Y O O Y F F Y O O Y F F Y O O Y F F Y O O Y F F Y O O Y F F Y O O Y F F Y O O Y F F Y O O Y F F Y O O Y F F Y O O Y F F Y O O Y F F Y O O Y F F Y O O Y F F Y O O Y F Ge Ge Al Al Ge Al Al Ge Ge Al Al Al Al Ge Ge Al Al Ge Al Al Ge Ge Ge Ge Al Al Ge Al Al Ge Ge Al Al Al Al Ge Ge Al Al Ge Al Al Ge Ge Ge Ge Al Al Ge Al Al Ge Ge Al Al Al Al Ge Ge Al Al Ge Al Al Ge Ge Ge Ge Al Al Ge Al Al Ge Ge Al Al Al Al Ge Ge Al Al Ge Al Al Ge Ge", "substrate_atoms": 108, "positions_from_the_learned_potential_A": [[-1.89, -5.46, 6.69], [-3.79, -4.37, 7.75], [-3.78, -6.56, 8.32], [-3.79, -4.37, 10.01], [-5.68, -3.28, 10.57], [-1.89, -5.46, 11.63], [-1.89, -3.28, 12.99], [-1.89, -5.46, 14.03], [-3.79, -4.37, 14.59], [-1.89, -5.46, 16.31], [-3.79, -4.37, 16.86], [-3.79, -6.56, 17.91], [-3.78, -4.37, 19.33], [-5.7, -3.26, 20.32], [-1.88, -5.5, 20.92], [-1.94, -3.34, 22.67], [-1.82, -5.54, 23.11], [-3.99, -4.11, 24.72], [-3.78, -2.18, 6.69], [-5.68, -1.09, 7.75], [-5.68, -3.28, 8.32], [-5.68, -1.09, 10.01], [1.89, -9.84, 10.57], [-3.79, -2.19, 11.63], [-3.79, -0.0, 12.99], [-3.79, -2.19, 14.03], [-5.68, -1.09, 14.59], [-3.79, -2.19, 16.31], [-5.68, -1.09, 16.86], [-5.68, -3.28, 17.91], [-5.69, -1.09, 19.32], [-7.57, -0.0, 20.32], [-3.79, -2.18, 20.89], [-1.88, -9.81, 22.51], [-3.78, -2.12, 23.1], [-5.55, -0.99, 24.12], [-5.68, -5.46, 6.69], [0.0, -4.37, 7.75], [0.0, -6.56, 8.32], [0.0, -4.37, 10.01], [-1.89, -3.28, 10.57], [-5.68, -5.46, 11.63], [-5.68, -3.28, 12.99], [-5.68, -5.46, 14.03], [0.0, -4.37, 14.59], [-5.68, -5.46, 16.31], [-0.0, -4.37, 16.86], [0.0, -6.56, 17.91], [-0.01, -4.37, 19.32], [-1.89, -3.29, 20.33], [-5.69, -5.45, 20.89], [-5.68, -3.28, 22.64], [-5.74, -5.42, 23.1], [-0.04, -4.58, 24.22], [0.0, -2.18, 6.69], [-1.89, -1.09, 7.75], [-1.89, -3.28, 8.32], [-1.89, -1.09, 10.01], [-1.89, -9.84, 10.57], [0.0, -2.19, 11.63], [-0.0, -0.0, 12.99], [0.0, -2.19, 14.03], [-1.89, -1.09, 14.59], [-0.0, -2.19, 16.31], [-1.89, -1.09, 16.86], [-1.89, -3.28, 17.91], [-1.88, -1.11, 19.31], [-1.89, -9.83, 20.26], [-0.02, -2.18, 20.94], [-5.66, -9.78, 22.65], [-0.04, -2.17, 23.22], [-1.96, -1.05, 24.2], [0.0, -8.74, 6.69], [-1.89, -7.65, 7.75], [-1.89, -9.84, 8.32], [-1.89, -7.65, 10.01], [-3.79, -6.56, 10.57], [0.0, -8.74, 11.63], [-0.0, -6.56, 12.99], [-0.0, -8.74, 14.03], [-1.89, -7.65, 14.59], [-0.0, -8.74, 16.31], [-1.89, -7.65, 16.86], [-1.89, -9.84, 17.91], [-1.89, -7.64, 19.3], [-3.8, -6.54, 20.31], [0.01, -8.76, 20.85], [0.06, -6.63, 22.57], [-0.04, -8.79, 23.09], [-1.86, -7.67, 24.21], [-3.78, -8.74, 6.69], [-5.68, -7.65, 7.75], [-5.68, -9.84, 8.32], [-5.68, -7.65, 10.01], [-0.0, -6.56, 10.57], [-3.79, -8.74, 11.63], [-3.79, -6.56, 12.99], [-3.79, -8.74, 14.03], [-5.68, -7.65, 14.59], [-3.79, -8.74, 16.31], [-5.68, -7.65, 16.86], [-5.68, -9.84, 17.91], [-5.67, -7.64, 19.31], [0.01, -6.58, 20.27], [-3.78, -8.7, 20.9], [-3.84, -6.5, 22.73], [-3.72, -8.75, 23.11], [-5.8, -7.64, 24.62], [-1.29, -5.91, 48.85], [-0.17, -3.62, 49.31], [-2.45, -2.94, 48.36], [-0.27, -7.91, 47.77], [-2.38, -0.6, 47.44], [0.93, -4.98, 47.36], [-3.28, -6.33, 47.36], [-4.31, -3.94, 47.08], [-5.5, -7.48, 47.07], [-0.16, -2.22, 46.87], [-2.73, -9.23, 46.74], [1.19, -9.47, 45.68], [-3.69, -1.92, 45.65], [-1.96, -7.32, 45.27], [-0.39, -4.09, 45.21], [0.46, -6.55, 45.19], [-2.78, -4.84, 45.16], [-6.06, -0.89, 45.25], [-3.89, -8.53, 43.85], [-6.1, -2.98, 43.79], [-2.77, -1.89, 43.3], [-4.36, -4.67, 43.29], [0.38, -9.59, 43.3], [-5.6, -6.81, 43.28], [-1.37, -7.9, 42.81], [-1.02, -3.57, 42.8], [-1.2, -5.74, 41.54], [-7.45, -0.05, 41.46], [-4.41, -1.59, 41.47], [-3.23, -8.93, 41.29], [-6.73, -2.55, 41.28], [1.03, -6.94, 40.98], [-3.43, -4.54, 40.98], [0.36, -4.55, 39.82], [-2.76, -6.93, 39.83], [-2.94, -2.54, 39.53], [0.55, -8.94, 39.52], [-0.62, -1.6, 39.34], [-3.67, -0.03, 39.35], [-4.98, -5.74, 39.26], [-4.8, -3.56, 38.01], [-5.16, -7.91, 38.0], [-1.82, -6.81, 37.53], [-3.41, -9.59, 37.51], [-0.57, -4.67, 37.52], [-6.55, -1.89, 37.5], [-2.32, -2.99, 37.03], [-0.07, -8.49, 37.03], [-2.14, -0.82, 35.76], [-6.5, -4.96, 35.68], [-3.46, -6.51, 35.69], [-4.18, -4.01, 35.51], [-5.78, -7.46, 35.5], [0.09, -2.02, 35.21], [-2.48, -9.46, 35.21], [1.31, -9.47, 34.05], [-3.7, -2.01, 34.05], [-2.0, -7.46, 33.76], [-0.39, -4.02, 33.75], [0.33, -6.52, 33.57], [-2.72, -4.95, 33.57], [-5.93, -0.82, 33.49], [-3.85, -8.48, 32.23], [-6.11, -2.99, 32.22], [-2.77, -1.89, 31.75], [-4.36, -4.67, 31.73], [0.38, -9.59, 31.74], [-5.6, -6.81, 31.73], [-1.32, -7.83, 31.22], [-1.05, -3.6, 31.25], [-1.06, -5.68, 29.73], [-5.65, -9.77, 29.82], [-4.39, -1.69, 29.92], [-3.24, -9.05, 29.82], [-6.79, -2.46, 29.86], [1.18, -6.95, 29.34], [-3.41, -4.58, 29.41], [0.7, -4.32, 28.21], [-2.63, -7.14, 28.35], [-3.02, -2.57, 27.93], [0.39, -8.92, 27.86], [-0.73, -1.64, 27.88], [-3.77, -0.09, 27.77], [-4.77, -5.94, 27.56], [-4.55, -3.73, 26.41], [-5.45, -8.03, 26.36], [-6.01, -0.29, 26.71], [-6.83, -2.64, 26.14]], "relaxed_positions_A": [[-1.89, -5.46, 6.69], [-3.79, -4.37, 7.75], [-3.78, -6.56, 8.32], [-3.79, -4.37, 10.01], [-5.68, -3.28, 10.57], [-1.89, -5.46, 11.63], [-1.89, -3.28, 12.99], [-1.89, -5.46, 14.03], [-3.79, -4.37, 14.59], [-1.89, -5.46, 16.31], [-3.79, -4.37, 16.86], [-3.79, -6.56, 17.91], [-3.78, -4.38, 19.29], [-5.7, -3.27, 20.33], [-1.88, -5.51, 20.9], [-1.96, -3.34, 22.6], [-1.85, -5.54, 23.12], [-3.87, -4.1, 24.61], [-3.78, -2.18, 6.69], [-5.68, -1.09, 7.75], [-5.68, -3.28, 8.32], [-5.68, -1.09, 10.01], [1.89, -9.84, 10.57], [-3.79, -2.19, 11.63], [-3.79, 0.0, 12.99], [-3.79, -2.19, 14.03], [-5.68, -1.09, 14.59], [-3.79, -2.19, 16.31], [-5.68, -1.09, 16.86], [-5.68, -3.28, 17.91], [-5.7, -1.09, 19.28], [-7.58, -0.01, 20.34], [-3.79, -2.18, 20.86], [-1.88, -9.8, 22.5], [-3.79, -2.13, 23.1], [-5.6, -1.02, 23.96], [-5.68, -5.46, 6.69], [0.0, -4.37, 7.75], [0.0, -6.56, 8.32], [0.0, -4.37, 10.01], [-1.89, -3.28, 10.57], [-5.68, -5.46, 11.63], [-5.68, -3.28, 12.99], [-5.68, -5.46, 14.03], [0.0, -4.37, 14.59], [-5.68, -5.46, 16.31], [0.0, -4.37, 16.86], [0.0, -6.56, 17.91], [-0.02, -4.37, 19.28], [-1.9, -3.29, 20.35], [-5.71, -5.46, 20.86], [-5.66, -3.31, 22.58], [-5.75, -5.44, 23.11], [-0.07, -4.55, 24.05], [0.0, -2.18, 6.69], [-1.89, -1.09, 7.75], [-1.89, -3.28, 8.32], [-1.89, -1.09, 10.01], [-1.89, -9.84, 10.57], [0.0, -2.19, 11.63], [0.0, 0.0, 12.99], [0.0, -2.19, 14.03], [-1.89, -1.09, 14.59], [0.0, -2.19, 16.31], [-1.89, -1.09, 16.86], [-1.89, -3.28, 17.91], [-1.89, -1.11, 19.27], [-1.9, -9.83, 20.28], [-0.02, -2.19, 20.92], [-5.7, -9.78, 22.61], [-0.03, -2.18, 23.24], [-1.95, -1.1, 24.12], [0.0, -8.74, 6.69], [-1.89, -7.65, 7.75], [-1.89, -9.84, 8.32], [-1.89, -7.65, 10.01], [-3.79, -6.56, 10.57], [0.0, -8.74, 11.63], [0.0, -6.56, 12.99], [0.0, -8.74, 14.03], [-1.89, -7.65, 14.59], [0.0, -8.74, 16.31], [-1.89, -7.65, 16.86], [-1.89, -9.84, 17.91], [-1.91, -7.65, 19.26], [-3.81, -6.54, 20.33], [-0.0, -8.77, 20.84], [0.04, -6.65, 22.55], [-0.05, -8.79, 23.14], [-1.93, -7.66, 24.11], [-3.78, -8.74, 6.69], [-5.68, -7.65, 7.75], [-5.68, -9.84, 8.32], [-5.68, -7.65, 10.01], [-0.0, -6.56, 10.57], [-3.79, -8.74, 11.63], [-3.79, -6.56, 12.99], [-3.79, -8.74, 14.03], [-5.68, -7.65, 14.59], [-3.79, -8.74, 16.31], [-5.68, -7.65, 16.86], [-5.68, -9.84, 17.91], [-5.67, -7.65, 19.27], [0.0, -6.59, 20.29], [-3.79, -8.72, 20.89], [-3.85, -6.49, 22.64], [-3.76, -8.75, 23.13], [-5.66, -7.62, 24.48], [-1.02, -5.79, 48.75], [0.1, -3.51, 49.21], [-2.17, -2.83, 48.27], [-0.0, -7.79, 47.67], [-2.1, -0.48, 47.35], [1.2, -4.87, 47.27], [-3.0, -6.21, 47.26], [-4.04, -3.82, 46.98], [-5.22, -7.36, 46.97], [0.12, -2.1, 46.77], [-2.46, -9.11, 46.64], [1.46, -9.35, 45.59], [-3.42, -1.8, 45.55], [-1.68, -7.21, 45.17], [-0.12, -3.97, 45.12], [0.74, -6.43, 45.09], [-2.51, -4.72, 45.06], [-5.79, -0.77, 45.15], [-3.62, -8.42, 43.76], [-5.83, -2.87, 43.7], [-2.5, -1.77, 43.21], [-4.09, -4.55, 43.19], [0.65, -9.47, 43.2], [-5.33, -6.69, 43.19], [-1.1, -7.79, 42.72], [-0.75, -3.45, 42.71], [-0.92, -5.62, 41.45], [-7.17, 0.07, 41.37], [-4.14, -1.47, 41.37], [-2.96, -8.81, 41.19], [-6.45, -2.43, 41.18], [1.31, -6.82, 40.89], [-3.16, -4.43, 40.89], [0.64, -4.43, 39.73], [-2.48, -6.81, 39.73], [-2.67, -2.42, 39.44], [0.83, -8.82, 39.43], [-0.35, -1.48, 39.25], [-3.39, 0.08, 39.25], [-4.71, -5.62, 39.17], [-4.53, -3.45, 37.91], [-4.89, -7.79, 37.91], [-1.55, -6.69, 37.43], [-3.14, -9.47, 37.42], [-0.3, -4.55, 37.43], [-6.28, -1.77, 37.41], [-2.04, -2.87, 36.94], [0.2, -8.37, 36.93], [-1.87, -0.7, 35.67], [-6.23, -4.85, 35.59], [-3.19, -6.39, 35.59], [-3.91, -3.89, 35.42], [-5.51, -7.35, 35.4], [0.36, -1.9, 35.11], [-2.21, -9.34, 35.11], [1.58, -9.35, 33.95], [-3.43, -1.9, 33.96], [-1.73, -7.34, 33.66], [-0.12, -3.9, 33.65], [0.6, -6.4, 33.47], [-2.45, -4.84, 33.48], [-5.66, -0.7, 33.39], [-3.58, -8.37, 32.14], [-5.84, -2.87, 32.13], [-2.5, -1.77, 31.65], [-4.09, -4.55, 31.64], [0.65, -9.47, 31.65], [-5.33, -6.69, 31.63], [-1.06, -7.71, 31.15], [-0.77, -3.45, 31.23], [-0.85, -5.47, 29.79], [-5.23, -9.77, 29.69], [-4.14, -1.43, 29.86], [-2.93, -8.78, 29.74], [-6.44, -2.47, 29.81], [1.17, -7.04, 29.23], [-3.21, -4.38, 29.3], [0.96, -4.32, 28.18], [-2.38, -6.85, 28.26], [-2.9, -2.36, 27.75], [-0.46, -7.96, 27.15], [-0.49, -1.86, 27.97], [-3.9, -0.03, 27.54], [-4.64, -5.94, 27.45], [-4.43, -3.72, 26.33], [-5.74, -7.95, 26.33], [-6.38, -0.21, 26.92], [-6.72, -2.71, 26.06]], "largest_force_eV_per_A": 0.042}, "notes_on_the_results": {"warnings": ["Alone, the slab of Al₆Ge₅ has states deep in its gap, as a face that isn't fully reconstructed does. Its bare levels, the dipole and the work may therefore be far from a real surface's, and so may the line-up where the crystals hardly bond.", "The joined cell has next to no gap in r²SCAN, so the offsets depend on how the states there are filled.", "The joined cell has rearranged, moving an atom of Ge in Al₆Ge₅ by 1.8 Å, and another search could end elsewhere.", "Alone, the slab of Al₆Ge₅ has rearranged, moving an atom of Ge by 1.8 Å. Its bare levels are that slab's, and the work is measured against it."]}, "run_times": ["structure search with the learned potential PET-MAD and D3 (196 atoms): 659 s on 16 vCPUs (AMD EPYC).", "r²SCAN+rVV10 potentials and edges of a bulk crystal in our DFT code, 2 runs (6 to 22 atoms): 7 to 11 s each on 16 vCPUs (AMD EPYC).", "HSE06 band edges of a bulk crystal in our DFT code (6 atoms): 9 s on 16 vCPUs (AMD EPYC).", "HSE06 band edges of a bulk crystal in our DFT code (22 atoms): 8 s on 60 vCPUs (AMD EPYC).", "r²SCAN+rVV10 relaxation of a slab in our DFT code, 5 runs (88 to 196 atoms): 101 to 1,216 s each on 16 vCPUs (AMD EPYC, Intel Xeon).", "r²SCAN+rVV10 single point of a slab in our DFT code, 5 runs (88 to 196 atoms): 39 to 461 s each on 16 vCPUs (AMD EPYC, Intel Xeon)."]}